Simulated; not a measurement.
{"material": "amorphous Si₁₉Ge₆Te₄₀.₅Se₃₄.₅", "family": "chalcogenide glasses", "design": {"Ge": 6, "As": 0, "Sb": 0, "Si": 19, "Ga": 0, "chalcogens": {"Te": 54, "Se": 46}}, "nominal_atomic_percent": {"Si": 19, "Ge": 6, "Te": 40.5, "Se": 34.5}, "method": "One small cell of this glass, which a learned potential quenched from the melt. r²SCAN-D3 in the DFT code relaxed the atoms without spin, in a cell whose volume the potential had set, and HSE06 was run on the result. A gap lies between a cell's highest filled and lowest empty levels at Γ. The gap without tail states leaves about four orbitals per hundred atoms out of each band. The formation energy is from the elements' crystals, with no correction. The quench is many orders of magnitude faster than any real melt's, and the glass has no hydrogen or pores, so a deposited film may be denser or lighter. This composition may crystallise or unmix when it is really melted. In tests r²SCAN-D3 lowered the potential's resting cells by 20 to 75 meV/atom, so the potential's structures are approximate.", "check_against_measurements": "None of these values has been checked against measurements.", "atoms_in_the_cell": {"Ge": 5, "Se": 27, "Si": 15, "Te": 32}, "shows_crystalline_order": false, "formation_energy_ev_per_atom": -0.129, "r2scan_gap_ev": 0.911, "r2scan_gap_without_tail_states_ev": 1.462, "hse06_gap_ev": 1.322, "hse06_gap_without_tail_states_ev": 1.889, "relaxation": {"converged": true, "steps": 14, "energy_change_ev": -1.617, "largest_force_left_ev_per_angstrom": 0.045}, "structure_from_the_learned_potential": {"cubic_cell_side_angstrom": 14.06, "positions_angstrom": {"Ge": [[1.77, 11.254, 7.617], [12.529, 8.877, 1.746], [10.797, 9.298, 0.048], [2.937, 1.917, 2.061], [3.248, 9.355, 7.01]], "Se": [[10.02, 2.32, 8.2], [12.215, 1.307, 7.748], [2.765, 2.474, 4.368], [7.86, 7.482, 12.16], [0.069, 6.114, 11.15], [3.391, 9.082, 4.636], [7.627, 13.217, 3.019], [5.015, 10.848, 1.91], [4.136, 13.91, 1.899], [4.363, 3.787, 7.51], [13.628, 13.21, 10.479], [0.793, 1.44, 1.156], [7.143, 9.194, 4.353], [0.42, 2.718, 4.76], [3.873, 5.583, 10.865], [5.811, 1.631, 4.691], [11.459, 7.541, 3.422], [10.407, 5.799, 9.724], [8.244, 6.536, 1.844], [12.793, 4.368, 1.744], [5.005, 12.134, 5.609], [2.096, 8.966, 11.449], [8.195, 13.708, 6.723], [3.158, 12.527, 9.112], [1.456, 1.912, 9.39], [10.733, 5.84, 13.508], [5.166, 8.58, 1.16]], "Si": [[0.121, 8.109, 12.307], [9.191, 7.474, 14.041], [10.368, 3.523, 10.078], [6.09, 0.789, 2.587], [1.743, 13.89, 10.277], [5.203, 10.382, 4.144], [2.069, 6.932, 10.418], [4.266, 5.775, 8.609], [13.507, 2.415, 2.717], [6.485, 7.66, 2.772], [13.166, 11.13, 5.059], [13.328, 1.305, 9.726], [12.78, 5.692, 3.601], [6.679, 13.599, 5.055], [9.298, 5.759, 11.728]], "Te": [[7.399, 11.671, 10.73], [0.959, 12.75, 5.662], [6.492, 0.565, 8.486], [9.471, 3.615, 4.083], [9.986, 12.044, 9.862], [10.889, 12.1, 5.656], [2.801, 5.676, 2.378], [9.517, 11.495, 0.527], [5.067, 1.115, 11.48], [10.281, 1.41, 0.886], [11.645, 0.744, 3.174], [6.886, 3.278, 8.001], [6.387, 7.048, 8.079], [13.436, 11.161, 2.558], [7.039, 13.613, 12.676], [0.495, 7.637, 0.69], [7.896, 5.44, 5.395], [2.83, 13.985, 12.549], [0.994, 6.562, 4.318], [11.713, 4.408, 5.493], [12.273, 2.715, 11.509], [13.464, 8.905, 6.248], [6.901, 2.561, 1.01], [9.901, 10.418, 7.634], [5.45, 9.594, 8.395], [5.366, 5.688, 3.92], [11.076, 13.357, 13.343], [4.328, 3.514, 0.493], [8.305, 3.453, 11.579], [13.636, 10.292, 8.645], [2.124, 6.993, 7.839], [12.141, 9.537, 11.861]]}}, "structure_relaxed_by_dft": {"cubic_cell_side_angstrom": 14.06, "positions_angstrom": {"Ge": [[1.577, 11.261, 7.803], [12.585, 8.861, 1.768], [10.877, 9.39, 0.094], [2.83, 1.559, 2.243], [3.192, 9.407, 7.335]], "Se": [[9.841, 1.785, 8.775], [11.937, 1.335, 7.768], [2.686, 1.868, 4.585], [8.199, 7.654, 11.963], [0.137, 6.191, 11.18], [3.502, 8.953, 5.033], [7.528, 13.07, 2.88], [4.322, 10.3, 2.034], [4.037, 13.637, 1.755], [4.407, 4.029, 7.288], [13.819, 13.333, 10.629], [0.664, 1.131, 1.396], [7.28, 9.298, 4.134], [0.394, 2.595, 4.906], [3.969, 5.715, 10.868], [5.772, 1.565, 4.49], [11.388, 7.459, 3.285], [10.53, 5.642, 9.557], [8.262, 6.415, 1.583], [13.066, 4.359, 1.793], [4.951, 12.088, 5.468], [2.097, 9.071, 11.504], [8.159, 13.739, 6.594], [3.159, 12.505, 9.116], [1.275, 1.766, 8.652], [10.93, 5.893, 13.384], [5.586, 8.616, 0.94]], "Si": [[0.1, 8.192, 12.367], [9.389, 7.505, 13.953], [10.405, 3.432, 10.234], [5.959, 0.594, 2.425], [1.837, 0.026, 10.047], [5.198, 10.234, 4.175], [2.125, 7.037, 10.519], [4.425, 5.871, 8.601], [13.485, 2.382, 2.858], [6.631, 7.597, 2.684], [13.056, 10.943, 5.191], [13.307, 1.274, 9.582], [12.878, 5.749, 3.621], [6.652, 13.557, 4.956], [9.499, 5.83, 11.593]], "Te": [[7.442, 11.89, 10.731], [0.736, 12.684, 5.818], [6.393, 0.614, 8.292], [9.509, 3.752, 4.598], [10.002, 12.02, 9.647], [10.571, 11.487, 5.302], [2.95, 5.474, 2.596], [9.486, 11.496, 0.506], [5.188, 1.748, 11.083], [10.291, 1.467, 0.772], [11.396, 1.017, 3.264], [6.877, 3.347, 7.586], [6.42, 7.313, 8.073], [13.705, 10.967, 2.794], [7.013, 14.047, 12.34], [0.598, 7.737, 0.707], [8.088, 5.893, 5.646], [2.826, 0.864, 12.175], [0.963, 6.821, 4.266], [11.92, 4.519, 5.616], [12.464, 2.681, 11.475], [13.453, 8.808, 6.508], [6.686, 2.387, 0.828], [9.761, 10.204, 7.6], [5.133, 9.572, 9.025], [5.53, 5.719, 4.031], [11.133, 13.371, 13.366], [4.04, 3.444, 0.774], [8.404, 3.561, 11.727], [13.394, 10.384, 8.789], [2.17, 6.968, 7.93], [12.117, 9.616, 11.872]]}}, "run_times": ["a learned potential's quench at 0.5 K/ps in LAMMPS, 4 melts to a run, 4 runs (400 atoms): 6,054 to 11,433 s each on 4 vCPUs (AMD EPYC).", "a learned potential's quench of 6 small cells in LAMMPS (79 atoms): 412 s on 4 vCPUs (AMD EPYC).", "r²SCAN-D3 relaxation, 6 runs (79 to 81 atoms): 127 to 651 s each on 16 vCPUs (AMD EPYC, Intel Xeon).", "r²SCAN-D3 single point, 6 runs (79 to 81 atoms): 8 to 21 s each on 16 vCPUs (AMD EPYC).", "HSE06 single point, 6 runs (79 to 81 atoms): 40 to 56 s each on 16 vCPUs (AMD EPYC)."]}